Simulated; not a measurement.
{"series": "O replaced by 2 F (3/4 for each (1×1) cell), on bare (001) faces of the class: oxide", "what_changes": "the material, and with it the slab's cell and thickness", "about": "These values are gathered from the members' own records, and the series may have further members that aren't given here. A pair of members is compared in the methods that have both. The methods disagree on it if two put it in opposite orders, each by more than any stated margin, and it's otherwise too close to tell if one is within that margin. Signs are counted likewise. A percentage is null where the mean size is within the margin. Agreement between methods doesn't show that they're right.", "quantities": [{"quantity": "the mean energy of O(surface) + 2 HF(g) → 2 F(surface) + H₂O(g), in eV", "methods_and_checks": ["r²SCAN+rVV10, on the lowest structures that a search on learned potentials and DFT's relaxations found. A mean or a change counts from the starting surface. RPBE, rev-vdW-DF2 and HSE06 are single points on the r²SCAN+rVV10 structures and lattice, and of those only rev-vdW-DF2 has dispersion. The cell keeps the untreated lattice, so a modified layer can be strained. Energies have no zero-point, thermal or spin–orbit terms, and none is a barrier. These values haven't been checked against measurements. The starting surface is a rearranged form, which a search with nothing added found below the surface as it was first made."], "members": [{"member": "a rearranged form of bare monoclinic HfO₂(001), at 2.8 per nm²", "note": "The added atoms lie on the surface, and break none of its back bonds.", "r²SCAN+rVV10": -2.89, "RPBE": -2.13, "rev-vdW-DF2": -2.56, "HSE06": -2.56}, {"member": "a rearranged form of bare monoclinic ZrO₂(001), at 2.8 per nm²", "note": "The added atoms lie on the surface, and break none of its back bonds.", "r²SCAN+rVV10": -2.84, "RPBE": -2.09, "rev-vdW-DF2": -2.53, "HSE06": -2.5}], "agreement": {"margin": 0.03, "all methods": {"on_each_member's_sign": {"agree": 2, "disagree": 0}, "on_each_pair's_order": {"agree": 0, "disagree": 0, "too_close_to_tell": 1}}, "RPBE against r²SCAN+rVV10": {"on_each_member's_sign": {"agree": 2, "disagree": 0}, "on_each_pair's_order": {"agree": 1, "disagree": 0}, "mean_difference": 0.755, "mean_absolute_difference_as_percent_of_the_mean_size": 26.4, "mean_absolute_difference_in_changes_between_members_as_percent_of_their_mean_size": 20.0}, "rev-vdW-DF2 against r²SCAN+rVV10": {"on_each_member's_sign": {"agree": 2, "disagree": 0}, "on_each_pair's_order": {"agree": 0, "disagree": 0, "too_close_to_tell": 1}, "mean_difference": 0.32, "mean_absolute_difference_as_percent_of_the_mean_size": 11.2, "mean_absolute_difference_in_changes_between_members_as_percent_of_their_mean_size": 40.0}, "HSE06 against r²SCAN+rVV10": {"on_each_member's_sign": {"agree": 2, "disagree": 0}, "on_each_pair's_order": {"agree": 1, "disagree": 0}, "mean_difference": 0.335, "mean_absolute_difference_as_percent_of_the_mean_size": 11.7, "mean_absolute_difference_in_changes_between_members_as_percent_of_their_mean_size": 20.0}}}, {"quantity": "the rise of the vacuum level over the slab's inside, in eV", "methods_and_checks": ["r²SCAN+rVV10, on the lowest structures that a search on learned potentials and DFT's relaxations found. A mean or a change counts from the starting surface. RPBE, rev-vdW-DF2 and HSE06 are single points on the r²SCAN+rVV10 structures and lattice, and of those only rev-vdW-DF2 has dispersion. The cell keeps the untreated lattice, so a modified layer can be strained. Energies have no zero-point, thermal or spin–orbit terms, and none is a barrier. These values haven't been checked against measurements. The starting surface is a rearranged form, which a search with nothing added found below the surface as it was first made."], "members": [{"member": "a rearranged form of bare monoclinic HfO₂(001), at 2.8 per nm²", "r²SCAN+rVV10": -0.03, "RPBE": -0.02, "rev-vdW-DF2": -0.02, "HSE06": -0.03}, {"member": "a rearranged form of bare monoclinic ZrO₂(001), at 2.8 per nm²", "r²SCAN+rVV10": 0.04, "RPBE": 0.06, "rev-vdW-DF2": 0.04, "HSE06": 0.03}], "agreement": {"margin": 0.03, "all methods": {"on_each_member's_sign": {"agree": 0, "disagree": 0, "too_close_to_tell": 2}, "on_each_pair's_order": {"agree": 1, "disagree": 0}}, "RPBE against r²SCAN+rVV10": {"on_each_member's_sign": {"agree": 1, "disagree": 0, "too_close_to_tell": 1}, "on_each_pair's_order": {"agree": 1, "disagree": 0}, "mean_difference": 0.015, "mean_absolute_difference_as_percent_of_the_mean_size": 42.9, "mean_absolute_difference_in_changes_between_members_as_percent_of_their_mean_size": 14.3}, "rev-vdW-DF2 against r²SCAN+rVV10": {"on_each_member's_sign": {"agree": 1, "disagree": 0, "too_close_to_tell": 1}, "on_each_pair's_order": {"agree": 1, "disagree": 0}, "mean_difference": 0.005, "mean_absolute_difference_as_percent_of_the_mean_size": 14.3, "mean_absolute_difference_in_changes_between_members_as_percent_of_their_mean_size": 14.3}, "HSE06 against r²SCAN+rVV10": {"on_each_member's_sign": {"agree": 0, "disagree": 0, "too_close_to_tell": 2}, "on_each_pair's_order": {"agree": 1, "disagree": 0}, "mean_difference": -0.005, "mean_absolute_difference_as_percent_of_the_mean_size": 14.3, "mean_absolute_difference_in_changes_between_members_as_percent_of_their_mean_size": 14.3}}}]}